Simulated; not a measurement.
{"series": "Thermal ALD from Co(CO)3(NO) and SiH4", "what_changes": "the film or its face", "about": "These values are gathered from the members' own records, and the series may have further members that aren't given here. A pair of members is compared in the methods that have both. The methods disagree on it if two put it in opposite orders, each by more than any stated margin, and it's otherwise too close to tell if one is within that margin. Signs are counted likewise. A percentage is null where the mean size is within the margin. Agreement between methods doesn't show that they're right.", "quantities": [{"quantity": "the width of the film's window of self-limited growth up to 400 °C, in K (25 for each temperature in it)", "methods_and_checks": ["Our own mean-field simulations of thermal ALD on one face of the film, every 25 °C from 50 to 650 °C, with rate constants from plane-wave DFT: rev-vdW-DF2's structures and vibrations, and each functional's single points. Doses are 10 Pa of the precursor for 2 s and 100 Pa of each co-reactant for 10 s. optB88-vdW is close kin to rev-vdW-DF2, and RPBE has no dispersion, which can give a molecule a false barrier to landing. The model has only the film's own surface and buries free carbon only where a quantity says so, so it can miss the decomposition that ends a real window. It assumes that by-products never return, so that an uphill cycle can run, that a dose of Si or B limits itself, and that just one layer of a compound film can react in a cycle, and mixes freely. It also assumes that H and a co-reactant's own species don't crowd the precursor's, though in DFT's layers they do. Many windows rest on that, so a note gives rev-vdW-DF2's value with shared crowding where it differs. Each cycle has its own list of steps, whose choice can change a carbon-bearing precursor's growth hundreds of times, and decide whether there is any. A full layer can jam, since a step's products need their whole size in it, which can give a false lack of growth. Growth can be very sensitive to those sizes: making one residue 7% smaller cut one cycle's a hundredfold, and giving fragments that differ only in H their own sizes, in place of one, moved some onsets by over 200 K, in several functionals alike. Growth counts as the film's where it's near its composition, the precursor doesn't go on depositing with its residues, and no one foreign solid stays favoured, with over one atom a nm² of its foreign elements on the face, through all the doses (in unlimited growth, the precursor's) of the last cycle, or of most of the last ones where they swing. One usually is after some dose, so a real film may be impure. Growth doesn't count as self-limited where a longer dose of the precursor, or of a co-reactant with Al or Zn, was found to raise the deposit steeply, to several layers. All four functionals put every checked deposition from a halide, a carbonyl or RuO4 too far uphill, by about half of its enthalpy's mean size, so a lack of growth, or etching, may be false even where they agree. This model missed our pass mark against published processes (70% of each outcome right, and temperatures within 50 K, better than guessing their median and 75% in order). So did an earlier version, whose cases guided its changes. It ran at its own doses, on flat faces, and is fitted to no case, but wasn't built blind to any. Growth counted, self-limited or not, at any temperature that the paper tried, unless one foreign solid stayed favoured. The figures are rev-vdW-DF2's. Its new cases are too few for a pass. Of 6 processes that grew the metal, it grew it in 3, but all of those are just old cases with one more dose. In 6 that grew an oxide or a nitride, it grew no metal, but nothing else either. For 7 precursors, its temperatures of decomposition were a mean 219 K from the published ones (42% of the absolute temperature; +162 K with its sign), or 120 K (23%; +40 K) if their carbon can become graphite, against 85 K for guessing their median. Many of the published ones are only upper bounds, and one is disputed. On the old cases, which are no test of the changes, it grew the metal in 19 of the 24 that did (RPBE in 4, and rev-vdW-DF2 in 2 if every adsorbate crowds every other), and wrongly in 3 of the 11 that didn't. It was off by 78 K (16%; +58 K) in 18 lowest reported temperatures of growth, against 47 K for guessing, and by 267 K (50%; +255 K) in 8 of decomposition, or 126 K (24%; +37 K) with graphite, against 86 K. Temperatures outside 50 to 650 °C count as those ends, and without graphite 9 of the 15 precursors didn't decompose below 650 °C. Most of the processes that grew the metal burn the ligands of Ru, Rh or Ir, and none confirms the model's growth from a chloride, or of a silicide or an aluminide. The model also missed our pass mark on published processes for Co, Cu, Ni, Pt, W and four nitrides, with no silicide or aluminide among them. They were listed beforehand, but the model was then changed after runs on closely related cycles, and a few weren't calculated. In rev-vdW-DF2 it grew the metal in 13 of 15 that did (7 if every adsorbate crowds every other, and 4 in RPBE), though two of those were only a Cu precursor's own decomposition. The count stayed at 13 until more of nitrogen's steps were added, which made it 14, but that came after these results had been seen, so the gain is no test. It grew the metal in just 2 of 12 more that had been set aside as poorer tests. It grew a conducting nitride in 2 of 10 that did, and only from 450 °C. Of 28 that gave an oxide, another nitride or nothing, it wrongly grew the conductor in 11 (4 with that crowding), and nothing in 14. With O₂ or O₃ as the only co-reactant, all 12 processes of Co, Cu, Ni and W really gave oxides, but it gave the metal in 7. It was off by a mean 122 K (23% of the absolute temperature; +89 K with its sign) in 11 lowest reported temperatures of growth, most of all on the nitrides, against 79 K for guessing their median. In 11 temperatures of decomposition, many only bounds and none on Cu or Ni, it was off by 264 K (51%; +264 K), or 135 K (26%; +84 K) with graphite, against 66 K. Those figures count as 650 °C the 2 that didn't grow below that, and the 7 that didn't decompose (1 with graphite)."], "members": [{"member": "CoSi(100)", "note": "Any metal from the precursor by itself grows at this compound face's rates, though it would soon cover the face, so such growth may be false. The precursor's carbon has no sink in the model's main runs, so any that stays shuts the face, and limits the growth by assumption. A lack of deposition by the precursor alone, or a window's upper end, is therefore no sign that it's stable. In the other limit, if its carbon can also become graphite with no barrier, which may be too easy, the precursor alone first goes on depositing at 200 °C in rev-vdW-DF2. Only bare C atoms and chains become graphite, so any other fragments can jam the face, and delay that by over 100 K. Growth counts as self-limited at 250 to 475 °C in RPBE, though it's unlimited at a lower temperature. Only thresholds tell the two apart, so it may still rise in step with the dose. In rev-vdW-DF2 at 375 to 400 °C a dose converts or removes nearly all of the main solid in the one layer within reach, so with a deeper reach it might go on. Near or below the simulated amounts of O*, DFT's layers rebuild the face or react, so their saturation is unsure, and a real face may go on reacting.", "rev-vdW-DF2": 0.0, "r²SCAN+rVV10": 0.0, "optB88-vdW": 0.0, "RPBE": 0.0}, {"member": "CoSi₂(110)", "note": "The precursor's carbon has no sink in the model's main runs, so any that stays shuts the face, and limits the growth by assumption. A lack of deposition by the precursor alone, or a window's upper end, is therefore no sign that it's stable. In the other limit, if its carbon can also become graphite with no barrier, which may be too easy, the precursor alone still stops up to 650 °C in rev-vdW-DF2. Other residues, or fragments that don't reach bare C, can still shut the face, so that is no sign of stability either. Near or below the simulated amounts of N* and O*, DFT's layers rebuild the face or react, so their saturation is unsure, and a real face may go on reacting.", "rev-vdW-DF2": 0.0, "r²SCAN+rVV10": 0.0, "optB88-vdW": 0.0, "RPBE": 0.0}, {"member": "CoSi₂(111)", "note": "The precursor's carbon has no sink in the model's main runs, so any that stays shuts the face, and limits the growth by assumption. A lack of deposition by the precursor alone, or a window's upper end, is therefore no sign that it's stable. In the other limit, if its carbon can also become graphite with no barrier, which may be too easy, the precursor alone still stops up to 650 °C in rev-vdW-DF2. Other residues, or fragments that don't reach bare C, can still shut the face, so that is no sign of stability either. Near or below the simulated amounts of N* and O*, DFT's layers rebuild the face or react, so their saturation is unsure, and a real face may go on reacting.", "rev-vdW-DF2": 0.0, "r²SCAN+rVV10": 0.0, "optB88-vdW": 0.0, "RPBE": 0.0}], "agreement": {"margin": 25.0, "all methods but RPBE": {"on_each_member's_sign": {"agree": 0, "disagree": 0, "too_close_to_tell": 3}, "on_each_pair's_order": {"agree": 0, "disagree": 0, "too_close_to_tell": 3}}, "all methods": {"on_each_member's_sign": {"agree": 0, "disagree": 0, "too_close_to_tell": 3}, "on_each_pair's_order": {"agree": 0, "disagree": 0, "too_close_to_tell": 3}}, "r²SCAN+rVV10 against rev-vdW-DF2": {"on_each_member's_sign": {"agree": 0, "disagree": 0, "too_close_to_tell": 3}, "on_each_pair's_order": {"agree": 0, "disagree": 0, "too_close_to_tell": 3}, "mean_difference": 0.0, "mean_absolute_difference_as_percent_of_the_mean_size": null, "mean_absolute_difference_in_changes_between_members_as_percent_of_their_mean_size": null}, "optB88-vdW against rev-vdW-DF2": {"on_each_member's_sign": {"agree": 0, "disagree": 0, "too_close_to_tell": 3}, "on_each_pair's_order": {"agree": 0, "disagree": 0, "too_close_to_tell": 3}, "mean_difference": 0.0, "mean_absolute_difference_as_percent_of_the_mean_size": null, "mean_absolute_difference_in_changes_between_members_as_percent_of_their_mean_size": null}, "RPBE against rev-vdW-DF2": {"on_each_member's_sign": {"agree": 0, "disagree": 0, "too_close_to_tell": 3}, "on_each_pair's_order": {"agree": 0, "disagree": 0, "too_close_to_tell": 3}, "mean_difference": 0.0, "mean_absolute_difference_as_percent_of_the_mean_size": null, "mean_absolute_difference_in_changes_between_members_as_percent_of_their_mean_size": null}}}]}